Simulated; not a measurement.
{"series": "Adsorption of SF6 on bixbyite Y₂O₃(111)", "what_changes": "how the surface is ended", "about": "These values are gathered from the members' own records, and the series may have further members that aren't given here. A pair of members is compared in the methods that have both. The methods disagree on it if two put it in opposite orders, each by more than any stated margin, and it's otherwise too close to tell if one is within that margin. Signs are counted likewise. A percentage is null where the mean size is within the margin. Agreement between methods doesn't show that they're right.", "quantities": [{"quantity": "adsorption energy, in eV", "methods_and_checks": ["Plane-wave PAW DFT, with one adsorbate in a periodic slab's cell. A learned potential proposed the poses, r²SCAN+rVV10 relaxed the best, and the other functionals took its lowest structure, which they relaxed again on metals and left as it was elsewhere, so another form may be lower in them. Each value is for the lowest structure found in which the adsorbate stays whole, counted from the clean slab and the free adsorbate, and is negative for binding. A member that reacted in every start, or in effect in its lowest structure, is missing. Reactions weren't searched for and no barrier was calculated, so a member with no remark on a lower product may be only metastable too. Members can also differ in their cell, as each one's coverage shows, and unlike surfaces in their slab's thickness and in how fully they're ended."], "members": [{"member": "bare bixbyite Y₂O₃(111)", "note": "0.5 per nm²; F bonded to the surface's Y at 2.78 Å; the search also met a lower product of a reaction, at -1.75 eV in r²SCAN+rVV10; its class is unchecked against measurements", "r²SCAN+rVV10": -0.49, "rev-vdW-DF2": -0.35, "RPBE-D3": -0.28, "HSE06-D3": -0.45, "ωB97M-V": -0.46}, {"member": "fluorinated bixbyite Y₂O₃(111), with 3.1 bridging F per nm²", "note": "0.5 per nm²; F bonded to the surface's Y at 2.76 Å; its class is unchecked against measurements", "r²SCAN+rVV10": -0.5, "rev-vdW-DF2": -0.37, "RPBE-D3": -0.3, "HSE06-D3": -0.49, "ωB97M-V": -0.48}, {"member": "hydroxylated bixbyite Y₂O₃(111), with 3.1 bridging OH per nm²", "note": "0.5 per nm²; F bonded to the surface's Y at 2.85 Å; the search also met a lower product of a reaction, at -0.64 eV in r²SCAN+rVV10; its class is unchecked against measurements", "r²SCAN+rVV10": -0.46, "rev-vdW-DF2": -0.31, "RPBE-D3": -0.27, "HSE06-D3": -0.42, "ωB97M-V": -0.42}], "agreement": {"margin": 0.05, "all methods": {"on_each_member's_sign": {"agree": 3, "disagree": 0}, "on_each_pair's_order": {"agree": 0, "disagree": 0, "too_close_to_tell": 3}}, "rev-vdW-DF2 against r²SCAN+rVV10": {"on_each_member's_sign": {"agree": 3, "disagree": 0}, "on_each_pair's_order": {"agree": 0, "disagree": 0, "too_close_to_tell": 3}, "mean_difference": 0.14, "mean_absolute_difference_as_percent_of_the_mean_size": 29.0, "mean_absolute_difference_in_changes_between_members_as_percent_of_their_mean_size": null}, "RPBE-D3 against r²SCAN+rVV10": {"on_each_member's_sign": {"agree": 3, "disagree": 0}, "on_each_pair's_order": {"agree": 0, "disagree": 0, "too_close_to_tell": 3}, "mean_difference": 0.2, "mean_absolute_difference_as_percent_of_the_mean_size": 41.4, "mean_absolute_difference_in_changes_between_members_as_percent_of_their_mean_size": null}, "HSE06-D3 against r²SCAN+rVV10": {"on_each_member's_sign": {"agree": 3, "disagree": 0}, "on_each_pair's_order": {"agree": 0, "disagree": 0, "too_close_to_tell": 3}, "mean_difference": 0.03, "mean_absolute_difference_as_percent_of_the_mean_size": 6.2, "mean_absolute_difference_in_changes_between_members_as_percent_of_their_mean_size": null}, "ωB97M-V against r²SCAN+rVV10": {"on_each_member's_sign": {"agree": 3, "disagree": 0}, "on_each_pair's_order": {"agree": 0, "disagree": 0, "too_close_to_tell": 3}, "mean_difference": 0.03, "mean_absolute_difference_as_percent_of_the_mean_size": 6.2, "mean_absolute_difference_in_changes_between_members_as_percent_of_their_mean_size": null}}}]}